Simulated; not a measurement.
{"series": "Adsorption of Si2Cl6 on hydroxylated HfO₂", "what_changes": "its form and face", "about": "These values are gathered from the members' own records, and the series may have further members that aren't given here. A pair of members is compared in the methods that have both. The methods disagree on it if two put it in opposite orders, each by more than any stated margin, and it's otherwise too close to tell if one is within that margin. Signs are counted likewise. A percentage is null where the mean size is within the margin. Agreement between methods doesn't show that they're right.", "quantities": [{"quantity": "adsorption energy, in eV", "methods_and_checks": ["Plane-wave PAW DFT, with one adsorbate in a periodic slab's cell. A learned potential proposed the poses, r²SCAN+rVV10 relaxed the best, and the other functionals took its lowest structure, which they relaxed again on metals and left as it was elsewhere, so another form may be lower in them. Each value is for the lowest structure found in which the adsorbate stays whole, counted from the clean slab and the free adsorbate, and is negative for binding. A member that reacted in every start, or in effect in its lowest structure, is missing. Reactions weren't searched for and no barrier was calculated, so a member with no remark on a lower product may be only metastable too. Members can also differ in their cell, as each one's coverage shows, and unlike surfaces in their slab's thickness and in how fully they're ended."], "members": [{"member": "hydroxylated monoclinic HfO₂(-111), with 2.3 terminal OH and 2.3 bridging OH per nm²", "note": "0.8 per nm²; Cl bonded to the surface's Hf at 2.61 Å, with 1 Si–Cl bond much stretched; the search also met a lower product of a reaction, at -2.89 eV in r²SCAN+rVV10; its class is unchecked against measurements; its own record has a doubt", "r²SCAN+rVV10": -1.97, "rev-vdW-DF2": -1.51, "RPBE-D3": -1.1, "HSE06-D3": -2.3, "ωB97M-V": -2.09}, {"member": "hydroxylated monoclinic HfO₂(001), with 7.6 bridging OH per nm²", "note": "0.9 per nm²; Si bonded to the surface's O at 1.65 Å, hydrogen-bonded, with 1 Si–Cl bond much stretched; its class is unchecked against measurements; its own record has a doubt", "r²SCAN+rVV10": -2.19, "rev-vdW-DF2": -1.8, "RPBE-D3": -1.52, "HSE06-D3": -2.46, "ωB97M-V": -2.4}, {"member": "amorphous HfO₂ with 6.7 OH per nm²", "note": "0.8 per nm²; Cl bonded to the surface's Hf at 2.67 Å, hydrogen-bonded; the search also met a lower product of a reaction, at -2.25 eV in r²SCAN+rVV10; its class is unchecked against measurements", "r²SCAN+rVV10": -1.76, "rev-vdW-DF2": -1.42, "RPBE-D3": -1.17, "HSE06-D3": -1.98, "ωB97M-V": -1.83}], "agreement": {"margin": 0.05, "all methods": {"on_each_member's_sign": {"agree": 3, "disagree": 0}, "on_each_pair's_order": {"agree": 2, "disagree": 1}}, "rev-vdW-DF2 against r²SCAN+rVV10": {"on_each_member's_sign": {"agree": 3, "disagree": 0}, "on_each_pair's_order": {"agree": 3, "disagree": 0}, "mean_difference": 0.397, "mean_absolute_difference_as_percent_of_the_mean_size": 20.1, "mean_absolute_difference_in_changes_between_members_as_percent_of_their_mean_size": 27.9}, "RPBE-D3 against r²SCAN+rVV10": {"on_each_member's_sign": {"agree": 3, "disagree": 0}, "on_each_pair's_order": {"agree": 2, "disagree": 1}, "mean_difference": 0.71, "mean_absolute_difference_as_percent_of_the_mean_size": 36.0, "mean_absolute_difference_in_changes_between_members_as_percent_of_their_mean_size": 65.1}, "HSE06-D3 against r²SCAN+rVV10": {"on_each_member's_sign": {"agree": 3, "disagree": 0}, "on_each_pair's_order": {"agree": 3, "disagree": 0}, "mean_difference": -0.273, "mean_absolute_difference_as_percent_of_the_mean_size": 13.9, "mean_absolute_difference_in_changes_between_members_as_percent_of_their_mean_size": 25.6}, "ωB97M-V against r²SCAN+rVV10": {"on_each_member's_sign": {"agree": 3, "disagree": 0}, "on_each_pair's_order": {"agree": 3, "disagree": 0}, "mean_difference": -0.133, "mean_absolute_difference_as_percent_of_the_mean_size": 6.8, "mean_absolute_difference_in_changes_between_members_as_percent_of_their_mean_size": 32.6}}}]}